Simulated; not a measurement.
{"formula": "MgNi4Al3", "space_group": "P4/mmm", "property": "plasma frequency and Fermi velocity", "method": {"name": "r²SCAN", "program": "The DFT code and BoltzTraP2 26.3.1", "known_error": "In our tests on 28 metals, its plasma frequencies missed the measured ones by 13% in the median and were mostly too high, most of all in the magnets Fe and FeSn, at 1.7 and 2.6 times the measured."}, "notes": ["BoltzTraP2 interpolated the bands from 1296 irreducible k-points. The sums over the Fermi surface are at 300 K, without spin–orbit coupling. The plasma frequency is Drude's, unscreened. All electrons are taken to have one mean free path λ, which isn't calculated. Correlations that make electrons heavier are left out."], "values": {"plasma_frequency_eV": 5.86, "rms_fermi_velocity_1e5_m_per_s": 6.06, "resistivity_times_mean_free_path_1e-16_ohm_m2": 9.21, "lowest_plasma_frequency_eV": 4.65, "highest_plasma_frequency_eV": 6.38, "resistivity_times_mean_free_path_along_best_axis_1e-16_ohm_m2": 7.64, "resistivity_times_mean_free_path_along_worst_axis_1e-16_ohm_m2": 15.7}, "structure": {"cell": {"a": 2.876, "c": 11.869}, "sites": [["Mg", "1a", 0, 0, 0], ["Ni", "2h", 0.5, 0.5, 0.1471], ["Ni", "2h", 0.5, 0.5, 0.3822], ["Al", "1b", 0, 0, 0.5], ["Al", "2g", 0, 0, 0.2591]], "relaxed_in": "r²SCAN", "starting_structure": "a guess, made by putting other elements into another crystal's structure, and relaxing or resizing it with learned potentials"}, "ground_state": {"method": "r²SCAN", "program": "dft", "energy_above_hull_meV_per_atom": 3, "magnetic_order": "none"}, "notes_on_the_results": {"notes": ["The plasma frequency is 6.38 eV in the ab plane and 4.65 along c, with a root mean square of 5.86. On their own k-mesh, these sums have 0.44 states per eV and atom at the Fermi level.", "The resistivity times λ is 7.64 × 10⁻¹⁶ Ω m² in the ab plane and 15.7 along c, with a harmonic mean of 9.21."]}, "run_times": {"this_property": ["r²SCAN single point with band energies, 2 runs (8 atoms, 484 k-points): 9 s (bands at 90 k-points) and 14 s (bands at 207 k-points) on 4 vCPUs (AMD EPYC).", "r²SCAN single point with band energies, 5 runs (8 atoms, 484 k-points): from 8 s (bands at 320 k-points) to 14 s (bands at 1,296 k-points) on 16 vCPUs (AMD EPYC), summing to 52 s.", "BoltzTraP2, band interpolation and Boltzmann transport, 4 runs (8 atoms, 6 bands): from 13 s (90 irreducible k-points) to 21 s (1,296 irreducible k-points) on 4 vCPUs (AMD EPYC), summing to 61 s.", "Together these used 19 vCPU-minutes."]}}